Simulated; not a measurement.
{"reaction": "Cu(dmap)2 + SiHCl3 → Cu(SiCl3)(dmap) + Hdmap", "what": "Silylation in the gas: the SiCl3 of SiHCl3 takes the place of dmap on Cu, and that leaves with its H.", "abbreviations": {"Hdmap": "1-dimethylamino-2-propanol, C5H13NO", "dmap": "1-dimethylamino-2-propoxide, C5H12NO"}, "about": "One reaction of two uncharged molecules in the gas. The first is a precursor for atomic layer or chemical vapour deposition, a fragment of one or the product of its earlier exchanges, and the other a co-reactant, etchant, by-product or radical that it may meet. Such reactions run where doses overlap, and are only analogues of those on a surface. The reaction was listed by rule, so the same pair may react faster in another way, and its molecules may never have been made. Each is taken as a monomer, though some, such as BH3 and many of Al's, dimerise. Formulas show which atoms are joined, and no multiple bonds.", "method": {"program": "PySCF 2.15.1, in Gaussian basis sets with density fitting. Elements beyond Kr have scalar-relativistic core potentials, and lighter ones no relativity.", "search": "The learned potential OrbMol-v2 searched each molecule's shapes, conformers and spins. It sought the path from random guesses with the bonds half made, and by drawing the free molecules together, and followed each saddle down on both sides. Isomers of one complex are taken to interconvert freely.", "structures": "The lowest few forms of each molecule and the lowest path's saddles were relaxed in ωB97X-D3(BJ), in def2-TZVP with def2-SVP on C and H. So were that path's intermediates, and the reactants' complex and the deepest one where the potential binds them by over 34 kJ/mol, in one whole spin. That functional also gave the harmonic vibrations (by finite differences), the dipoles, the Mayer bond orders and the Hirshfeld charges, whose free atoms are spherical, spin-restricted Hartree–Fock ones.", "energies": "Single points on those structures in def2-TZVPD, with no counterpoise correction. ωB97M-V is the main method, and each molecule has the spin that is lowest in it. Open shells are unrestricted, and so is a singlet saddle, pair's complex or molecule with a partly filled d shell, where ωB97X-D3(BJ) finds that lower. Those states were tested for stability only in that functional, from which the others start. The d⁰ molecules of Cr, Ru and Os were tested too, unless a doubt says otherwise, but are taken as open shells only where all four functionals prefer that by 8 kJ/mol or more, since exact exchange favours it. Other singlet molecules are restricted and untested. r²SCAN has no exact exchange, and usually puts barriers too low. Spin–orbit coupling is left out, but for the levels of free O, OH and halogen atoms, which are from separate first-order PBE0 runs in our DFT code.", "thermal_terms": "Ideal gases at 1 bar, of rigid rotors with unscaled harmonic vibrations, each in one conformer. The entropy of modes under about 100 cm⁻¹ is damped by Grimme's formula. All the methods share these terms.", "rates": "Transition-state theory from the free reactants over each saddle, with Eckart's tunnelling. That is in series with their meeting, as hard spheres 5 Å across, and with the products' parting, by detailed balance with such a meeting (or for a single product, with its falling apart at kT/h). They're forward rates, in the limit of high pressure, with any complex in a steady state. An error of 10 kJ/mol changes one eightfold at 300 °C. The shared entropies' error can be tenfold too, and isn't in the spread."}, "known_errors": ["Against measurements on small molecules, ωB97M-V missed three of our five marks. Its reaction enthalpies are off by 7 kJ/mol on average (8%) in 27 cases with no transition metal, which passed, and by 20 (24%) in 14 with one, which missed. Its 16 rates of abstraction are off threefold on average, which passed. Its 12 other rates are off twentyfold, and their changes between like cases by 106%, which missed. The worst are its only two of transition metals: Ti(NMe2)4 with NH3 is ten million times too slow, for no known reason, and Fe(CO)4 with H2, which changes spin, 20,000 times too fast. Its 20 activation energies are off by 7 kJ/mol (42%), which missed. In that order CCSD(T), which lacks that Ti case, is off by 6%, 16%, elevenfold, eightfold and 21%. Four more cases have no calculated rate. Nearly all the rates are of silanes and germanes, and none is of Mo, W, Ru, Rh or Ir, nor of an exchange between centres, a silylation, an addition to an oxo or a transfer of O.", "In 47 random cases with a rate, most of them small, a separate search from other random starts gave one over ten times higher in 1 (2%), by 300,000 times, and over ten times lower in 2.", "DFT refines only the potential's lowest saddle for a stage, unless that fails. "], "molecules": {"Cu(dmap)2": {"spin": "doublet", "reacting_bonds": ["Cu–O 1.88 Å, order 0.75; summed over that group's 2 donor atoms, 1.17"], "charges_e": ["Cu +0.57"], "dipole_D": 0.18, "symmetry_number": 2}, "SiHCl3": {"spin": "singlet", "reacting_bonds": ["H–Si 1.47 Å, order 0.94"], "dipole_D": 0.83, "symmetry_number": 3}, "Cu(SiCl3)(dmap)": {"spin": "doublet", "reacting_bonds": ["Cu–Si 2.30 Å, order 0.92"], "charges_e": ["Cu +0.49"], "dipole_D": 6.41, "symmetry_number": 1}, "Hdmap": {"spin": "singlet", "reacting_bonds": ["H–O 0.97 Å, order 0.96"], "dipole_D": 2.67, "symmetry_number": 1}}, "reaction_enthalpy_at_298_K_kJ_mol": {"ωB97M-V": 80.0, "PW6B95-D3(BJ)": 71.0, "PBE0-D3(BJ)": 63.4, "r²SCAN-D4": 75.9, "range": "16.6 kJ/mol, 23% of their mean size", "signs": "agree"}, "of_which_zero_point_kJ_mol": 5.4, "reaction_entropy_at_298_K_J_mol_K": 41.5, "ωB97M-V_reaction_free_energy_at_1_bar_kJ_mol": {"100 °C": 65.1, "200 °C": 61.7, "300 °C": 58.6, "400 °C": 55.5}, "paths": [{"whole_spin": "doublet", "tries": 192, "path": "The lowest found. A lower one may exist.", "stages": [{"saddle_between": "the reactants' complex and an intermediate that of the reacting bonds has only the old Cu–O and the new H–O, by descents on the potential, whose saddle is like this one", "imaginary_mode_cm-1": "1371i", "enthalpy_over_the_free_reactants_at_298_K_kJ_mol": {"ωB97M-V": 17.7, "PW6B95-D3(BJ)": 12.8, "PBE0-D3(BJ)": 3.8, "r²SCAN-D4": 11.0, "range": "13.9 kJ/mol, 123% of their mean size", "signs": "agree"}, "of_which_zero_point_kJ_mol": -3.2, "entropy_at_298_K_J_mol_K": -180.9, "parting": ["Cu–O 1.97 Å, order 0.53; summed over that group's 2 donor atoms, 0.97", "H–Si 1.75 Å, order 0.70"], "forming": ["Cu–Si 3.53 Å, order 0.03", "H–O 1.28 Å, order 0.31"], "charge_on_the_first_reactants_atoms_e": 0.28, "spin_on_them": 1.0, "structure_Å": "Cu 0.00 0.00 0.00; C -0.59 0.63 -3.93; H 0.09 0.76 -4.79; H -0.97 1.62 -3.63; H -1.45 0.02 -4.26; C 0.11 -0.05 -2.76; H 0.48 -1.03 -3.11; O -0.77 -0.21 -1.69; C 1.32 0.78 -2.30; H 1.00 1.83 -2.19; H 2.15 0.75 -3.03; N 1.77 0.33 -0.97; C 2.40 -1.00 -1.02; H 2.66 -1.31 0.00; H 1.70 -1.73 -1.44; H 3.31 -0.98 -1.64; C 2.70 1.29 -0.36; H 2.23 2.28 -0.34; H 2.93 0.98 0.66; H 3.63 1.35 -0.95; C 0.31 -0.46 4.15; H 0.14 0.60 4.37; H 1.37 -0.69 4.33; H -0.30 -1.06 4.84; C -0.04 -0.78 2.70; H 0.09 -1.87 2.54; O 0.82 -0.11 1.79; C -1.49 -0.41 2.38; H -1.65 0.65 2.63; H -2.21 -1.00 2.97; N -1.75 -0.56 0.93; C -1.95 -1.97 0.56; H -1.09 -2.58 0.87; H -2.87 -2.37 1.03; H -2.04 -2.02 -0.54; C -2.89 0.25 0.48; H -3.83 -0.11 0.95; H -2.73 1.30 0.76; H -2.95 0.18 -0.61; Cl -0.52 3.01 0.18; Si 0.49 2.85 2.03; H 0.85 1.13 2.08; Cl 1.90 4.38 1.95; Cl -0.93 3.51 3.40"}, {"saddle_between": "an intermediate that of the reacting bonds has only the old Cu–O and the new H–O and the products' complex, by descents on the potential, whose saddle is like this one", "imaginary_mode_cm-1": "52i", "enthalpy_over_the_free_reactants_at_298_K_kJ_mol": {"ωB97M-V": 21.6, "PW6B95-D3(BJ)": 11.8, "PBE0-D3(BJ)": 10.9, "r²SCAN-D4": 28.8, "range": "17.9 kJ/mol, 98% of their mean size", "signs": "agree"}, "of_which_zero_point_kJ_mol": 11.8, "entropy_at_298_K_J_mol_K": -188.8, "parting": ["Cu–N 2.04 Å, order 0.46; summed over that group's 2 donor atoms, 0.81", "H–Si 2.25 Å, order 0.30"], "forming": ["Cu–Si 3.10 Å, order 0.17", "H–O 1.01 Å, order 0.77"], "charge_on_the_first_reactants_atoms_e": 0.45, "spin_on_them": 1.0, "structure_Å": "Cu 0.00 0.00 0.00; C -0.60 0.37 -3.94; H 0.07 0.52 -4.80; H -1.03 1.34 -3.65; H -1.42 -0.30 -4.24; C 0.15 -0.23 -2.75; H 0.57 -1.21 -3.07; O -0.72 -0.42 -1.67; C 1.30 0.68 -2.32; H 0.94 1.72 -2.27; H 2.15 0.64 -3.03; N 1.76 0.32 -0.96; C 2.44 -0.99 -0.93; H 2.72 -1.22 0.10; H 1.76 -1.77 -1.30; H 3.34 -0.97 -1.57; C 2.65 1.36 -0.42; H 2.16 2.33 -0.46; H 2.91 1.12 0.62; H 3.58 1.41 -1.02; C 0.22 -0.52 4.25; H 0.12 0.57 4.41; H 1.25 -0.81 4.51; H -0.47 -1.03 4.93; C -0.08 -0.88 2.81; H 0.05 -1.97 2.66; O 0.87 -0.27 1.91; C -1.50 -0.46 2.41; H -1.65 0.59 2.67; H -2.24 -1.06 2.96; N -1.71 -0.60 0.95; C -1.91 -2.01 0.56; H -1.06 -2.62 0.87; H -2.83 -2.41 1.03; H -2.00 -2.05 -0.53; C -2.85 0.21 0.50; H -3.79 -0.16 0.95; H -2.70 1.26 0.80; H -2.90 0.16 -0.60; Cl -1.63 3.38 2.62; Si 0.01 2.76 1.43; H 0.79 0.73 2.02; Cl -0.79 3.10 -0.53; Cl 1.32 4.40 1.60"}], "lowest_complexes_found": [{"what": "the products' complex", "enthalpy_over_the_free_reactants_at_298_K_kJ_mol": {"ωB97M-V": -34.5, "PW6B95-D3(BJ)": -35.4, "PBE0-D3(BJ)": -41.6, "r²SCAN-D4": -31.1, "range": "10.5 kJ/mol, 29% of their mean size", "signs": "agree"}, "entropy_at_298_K_J_mol_K": -172.7, "parting": ["Cu–N 2.16 Å, order 0.33; summed over that group's 2 donor atoms, 0.49", "H–Si 3.96 Å, order 0.00"], "forming": ["Cu–Si 2.33 Å, order 0.89", "H–O 0.98 Å, order 0.90"], "charge_on_the_first_reactants_atoms_e": 0.24, "spin_on_them": 0.84}, {"what": "the reactants' complex", "enthalpy_over_the_free_reactants_at_298_K_kJ_mol": {"ωB97M-V": -28.3, "PW6B95-D3(BJ)": -27.3, "PBE0-D3(BJ)": -25.6, "r²SCAN-D4": -21.8, "range": "6.5 kJ/mol, 25% of their mean size", "signs": "agree"}, "entropy_at_298_K_J_mol_K": -169.5, "parting": ["Cu–O 1.90 Å, order 0.67; summed over that group's 2 donor atoms, 1.07", "H–Si 1.45 Å, order 0.94"], "forming": ["Cu–Si 3.72 Å, order 0.00", "H–O 2.46 Å, order 0.00"], "charge_on_the_first_reactants_atoms_e": 0.01, "spin_on_them": 1.0}, {"what": "an intermediate that of the reacting bonds has only the old Cu–O and the new H–O", "enthalpy_over_the_free_reactants_at_298_K_kJ_mol": {"ωB97M-V": 12.7, "PW6B95-D3(BJ)": 8.6, "PBE0-D3(BJ)": 4.9, "r²SCAN-D4": 22.9, "range": "18.0 kJ/mol, 147% of their mean size", "signs": "agree"}, "entropy_at_298_K_J_mol_K": -173.5, "parting": ["Cu–N 2.05 Å, order 0.45; summed over that group's 2 donor atoms, 0.83", "H–Si 2.16 Å, order 0.33"], "forming": ["Cu–Si 3.61 Å, order 0.04", "H–O 1.02 Å, order 0.76"], "other_bonds_between_the_two": ["Cu–Cl 2.69 Å, order 0.26"], "charge_on_the_first_reactants_atoms_e": 0.43, "spin_on_them": 1.0}]}], "rates": {"°C": [100, 200, 300, 400], "log10_rate_constant_cm3_per_molecule_and_s": {"ωB97M-V": [-19.5, -18.8, -18.3, -18.0], "PW6B95-D3(BJ)": [-18.3, -17.9, -17.6, -17.4], "PBE0-D3(BJ)": [-18.0, -17.6, -17.3, -17.2], "r²SCAN-D4": [-20.5, -19.5, -18.9, -18.5], "range": [2.5, 1.9, 1.6, 1.3]}, "ωB97M-V_log10_chance_per_collision": [-9.9, -9.2, -8.8, -8.5], "ωB97M-V_limited_at_300_°C_by": "a saddle", "ωB97M-V_tunnelling_factor_at_the_highest_saddle": [1.0, 1.0, 1.0, 1.0]}, "run_times": ["search over shapes, conformers and spins, with the learned potential OrbMol-v2 (39 atoms): 197 s on 16 vCPUs (AMD EPYC).", "ωB97X-D3(BJ) relaxations and vibrations, and single points in four functionals, in PySCF (39 atoms): 6,426 s on 32 vCPUs (AMD EPYC).", "search over shapes, conformers and spins, with the learned potential OrbMol-v2, 3 runs (5 to 24 atoms): 15 to 84 s each on 4 vCPUs (AMD EPYC).", "ωB97X-D3(BJ) relaxations and vibrations, and single points in four functionals, in PySCF, 2 runs (5 to 20 atoms): 83 to 757 s each on 8 vCPUs (AMD EPYC, Intel Xeon).", "ωB97X-D3(BJ) relaxations and vibrations, and single points in four functionals, in PySCF (24 atoms): 6,087 s on 16 vCPUs (Intel Xeon).", "search for a reaction's path, with the learned potential OrbMol-v2 (44 atoms): 3,862 s on 16 vCPUs (AMD EPYC).", "ωB97X-D3(BJ) saddle search and vibrations, and single points in four functionals, in PySCF, 2 runs (44 atoms): 37,523 to 39,122 s each on 32 vCPUs (AMD EPYC).", "ωB97X-D3(BJ) relaxation of a complex, its vibrations, and single points in four functionals, in PySCF, 3 runs (44 atoms): 32,778 to 40,632 s each on 32 vCPUs (AMD EPYC).", "search for a reaction's path, with the learned potential OrbMol-v2 (44 atoms): 2,717 s on 32 vCPUs (AMD EPYC)."]}